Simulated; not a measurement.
{"formula": "CrVSe5", "space_group": "P2_1/m", "property": "magnetic ground state among collinear orders", "method": {"name": "r²SCAN+rVV10", "program": "dft", "known_error": "On metals of V to Ni other than oxides and halides in our tests, it told rightly whether a magnet has a net moment or is an antiferromagnet in 82 of 96, made strong magnets' net moments 14% too large on average, and gave moments to 13 of 22 that have no magnetic order. Its competing phases and elements may have used any of our builds. Put on one zero, their energies agreed within 0.13 meV per atom in nine of ten, but about one magnetic run in fifty ended in another state."}, "notes": ["The moments are spins alone, and a site's is that within a sphere whose radius is about 0.4 of its atom's shortest bond.", "A label such as Se2 counts that element's sites, in the structure's order.", "Plain r²SCAN's moments in the antiferromagnetic metals that we tested were about right where the measured ones are large, but 1 to 2 μB too high where those are about 2 μB or less. Plain r²SCAN also gives moments, small or large, to many metals that have no magnetic order.", "Without a U, r²SCAN+rVV10 can turn an insulating sulfide or selenide with moments into a metal, as r²SCAN did GaV₄S₈ in our tests, though most such metals had no gap in HSE06 either."], "caution": "Some of these results are doubtful; see the notes after them.", "structure": {"cell": {"a": 9.186, "b": 3.389, "c": 10.381, "beta": 115.91}, "sites": [["Cr", "2e", 0.063, 0.25, 0.3877], ["V", "2e", 0.7732, 0.25, 0.8679], ["Se", "2e", 0.0184, 0.25, 0.1309], ["Se", "2e", 0.1511, 0.25, 0.6509], ["Se", "2e", 0.3277, 0.25, 0.0028], ["Se", "2e", 0.4554, 0.25, 0.2498], ["Se", "2e", 0.727, 0.25, 0.5973]], "relaxed_in": "r²SCAN+rVV10", "starting_structure": "a guess, made by putting other elements into another crystal's structure, and relaxing or resizing it with learned potentials"}, "values": {"magnetic_order": "antiferromagnetic", "kind_of_order_is_decided_in_this_method": true, "net_moment_μB_per_formula_unit": 0.0, "site_moments_μB": {"Cr": [2.69, -2.69], "V": [0.88, -0.88], "Se2": [0.04, -0.04]}, "list_of_orders": [{"order": "parallel spins", "energy_meV_per_magnetic_atom": 0}, {"order": "spins opposed in none of the Cr–Cr pairs at 3.46 Å, none at 3.49 Å, none of the V–V pairs at 4.21 Å, none of the Cr–V pairs at 4.87 Å and all at 6.09 Å (1.1 μB on V)", "energy_meV_per_magnetic_atom": 2.6}, {"order": "spins opposed in none of the Cr–Cr pairs at 3.46 Å, none at 3.49 Å, all of the V–V pairs at 4.21 Å, all of the Cr–V pairs at 4.87 Å and none at 6.09 Å", "energy_meV_per_magnetic_atom": 9.5}, {"order": "the ground state's order (spins opposed in half of the Cr–Cr pairs at 3.46 Å, all at 3.49 Å, half of the V–V pairs at 4.21 Å, all of the Cr–V pairs at 4.87 Å and none at 6.09 Å)", "energy_meV_per_magnetic_atom": 13.0}, {"order": "spins opposed in all of the Cr–Cr pairs at 3.46 Å, none at 3.49 Å, none of the V–V pairs at 4.21 Å, none of the Cr–V pairs at 4.87 Å and none at 6.09 Å (1.1 μB on V)", "energy_meV_per_magnetic_atom": 24}, {"order": "Cr opposed to V (spins opposed in none of the Cr–Cr pairs at 3.46 Å, none at 3.49 Å, none of the V–V pairs at 4.21 Å, all of the Cr–V pairs at 4.87 Å and all at 6.09 Å)", "energy_meV_per_magnetic_atom": 25}]}, "ground_state": {"method": "r²SCAN+rVV10", "program": "dft", "energy_above_hull_meV_per_atom": 30}, "notes_on_the_results": {"notes": ["By their coarse meshes of k-points, the list's energies can be several meV off.", "Spins are opposed in all of the Cr–Cr pairs at 3.39 Å and in all of the V–V pairs at 3.39 Å.", "This is the lowest state found from 28 collinear starts. The list's distances and energies, per Cr or V atom, are from rougher runs with fewer k-points, on the structure relaxed from parallel spins. With the two compared states relaxed and with the full k-points, this state lies 7.8 meV per Cr or V atom below parallel spins. The list leaves out further states, from +10.4 up.", "By our own fit to the orders' energies, the couplings compete. So a non-collinear order, which this search leaves out, may be lower on the undistorted crystal, although this order's distortion can make up for that.", "In its magnetic order, a distortion strains the crystal by up to 0.7% and shifts atoms by up to 0.04 Å, which is averaged out in the structure that is given."]}}